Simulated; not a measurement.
{"formula": "Y6NiS4", "space_group": "Cmcm", "property": "plasma frequency and Fermi velocity", "method": {"name": "r²SCAN", "program": "The DFT code and BoltzTraP2 26.3.1", "known_error": "In our tests on 28 metals, its plasma frequencies missed the measured ones by 13% in the median and were mostly too high, most of all in the magnets Fe and FeSn, at 1.7 and 2.6 times the measured."}, "notes": ["BoltzTraP2 interpolated the bands from 1460 irreducible k-points. The sums over the Fermi surface are at 300 K, without spin–orbit coupling. The plasma frequency is Drude's, unscreened. All electrons are taken to have one mean free path λ, which isn't calculated. Correlations that make electrons heavier are left out.", "These are the figures of the magnetic order that is given, and can change much with that order."], "caution": "The crystal's structure or ground state is in some doubt; see the notes after the results.", "values": {"plasma_frequency_eV": 2.7, "rms_fermi_velocity_1e5_m_per_s": 3.7, "resistivity_times_mean_free_path_1e-16_ohm_m2": 26.8, "lowest_plasma_frequency_eV": 1.88, "highest_plasma_frequency_eV": 3.3, "resistivity_times_mean_free_path_along_best_axis_1e-16_ohm_m2": 18.6, "resistivity_times_mean_free_path_along_worst_axis_1e-16_ohm_m2": 47.0, "spin_polarisation_of_current_percent": 2}, "structure": {"cell": {"a": 3.822, "b": 12.871, "c": 20.102}, "sites": [["Y", "4a", 0, 0, 0], ["Y", "4c", 0, 0.1783, 0.25], ["Y", "8f", 0, 0.2736, 0.5871], ["Y", "8f", 0, 0.4419, 0.1666], ["Ni", "4c", 0, 0.8352, 0.25], ["S", "8f", 0, 0.0859, 0.1245], ["S", "8f", 0, 0.3604, 0.0393]], "relaxed_in": "r²SCAN", "starting_structure": "a guess, made by putting other elements into another crystal's structure, and relaxing or resizing it with learned potentials"}, "ground_state": {"method": "r²SCAN", "program": "dft", "energy_above_hull_meV_per_atom": 6, "magnetic_order": "ferromagnetic", "kind_of_order_is_decided_in_this_method": false}, "notes_on_the_results": {"notes": ["The plasma frequency is 3.30 eV along a, 2.71 along b and 1.88 along c, with a root mean square of 2.70.", "The resistivity times λ is 18.6 × 10⁻¹⁶ Ω m² along a, 26.9 along b and 47.0 along c, with a harmonic mean of 26.8.", "The mean plasma frequency is 1.93 eV for the majority spin and 1.89 eV for the minority spin, which add in squares. In these sums the two spins have 0.23 and 0.23 states per eV and atom, with root-mean-square velocities of 3.71 and 3.68 × 10⁵ m/s. With one relaxation time, the current's spin polarisation is 2%, in favour of the majority spin.", "The remaining notes are on the crystal's structure and ground state.", "The magnetic order is undecided, since a rougher run with opposed spins, which are slight within the atomic spheres, ended near or below parallel spins and wasn't followed up. DFT often gives a metal weak moments that the real one lacks, so this one's may not be real."]}, "run_times": {"this_property": ["r²SCAN single point with band energies, 11 runs (22 atoms, 216 k-points, spin-polarised): from 66 s (bands at 44 k-points) to 3.1 min (bands at 487 k-points) on 16 vCPUs (AMD EPYC), summing to 26 min.", "BoltzTraP2, band interpolation and Boltzmann transport, 5 runs (22 atoms, 18 bands): from 3 s (44 irreducible k-points) to 15 s (1,460 irreducible k-points) on 4 vCPUs (Intel Xeon), summing to 32 s.", "Together these used 6.9 vCPU-hours."]}}